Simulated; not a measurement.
{"series": "Wet etching by NH₂O⁻, with 3 further water molecules: MH₂(OH)–M′H₃", "what_changes": "the elements M and M′", "about": "These values are gathered from the members' own records, and the series may have further members that aren't given here. A pair of members is compared in the methods that have both. The methods disagree on it if two put it in opposite orders, each by more than any stated margin, and it's otherwise too close to tell if one is within that margin. Signs are counted likewise. A percentage is null where the mean size is within the margin. Agreement between methods doesn't show that they're right.", "quantities": [{"quantity": "the free-energy barrier at 25 °C, in kJ/mol, as the largest rise from the separate reactants, their complex or an intermediate", "methods_and_checks": ["Each cluster is a free molecule, whose name gives the bond that breaks after a dash, or as atoms 1 and 2 of its SMILES, and one step's rate isn't a film's etch rate. The functionals' values are def2-TZVPD single points by PySCF 2.15.1, in SMD water unless another continuum is named, on B3LYP-D4's structures, which a learned potential proposed, and with B3LYP-D4's vibrations. Any CCSD(T) is Psi4 1.11's DLPNO, with MP2's correction to the basis limit and ωB97M-V's solvation. The separate reactants are the cluster alone, and the etchant with its waters, each at 1 mol/L but for water, which is pure. Every method's barrier is along the path whose top is the lowest found by ωB97M-V, though it may start from a minimum beside that path, and every method's highest free energy is on that same path, which needn't be the lowest by the other methods. These calculations missed their check against measurements. ωB97M-V's barriers are 13 kJ/mol (17%) off on average for molecules in water, and order 49 of 53 clearly different pairs rightly, but its differences are about as far off as the measured ones are large. Against films' etch rates it's 27 kJ/mol (30%) off for Si, Ge and their compounds, and 44 (54%) too low for metals' oxides. It orders only 24 of 35 clear pairs of films rightly, and wrongly makes nitride faster than silica in dilute HF, and Ge slower than Si in H₂O₂."], "members": [{"member": "SiH₂(OH)–SiH₃", "note": "Associative.", "ωB97M-V": 27.2, "PBE0-D3(BJ)": 39.7, "r²SCAN-D4": 40.9, "LC-ωPBE-D3(BJ)": 44.5, "CCSD(T)": 32.7, "ωB97M-V in C-PCM": 30.3}, {"member": "SiH₂(OH)–GeH₃", "note": "Associative.", "ωB97M-V": 30.6, "PBE0-D3(BJ)": 33.7, "r²SCAN-D4": 30.9, "LC-ωPBE-D3(BJ)": 30.7, "ωB97M-V in C-PCM": 37.7}, {"member": "GeH₂(OH)–SiH₃", "note": "Associative.", "ωB97M-V": 89.2, "PBE0-D3(BJ)": 91.8, "r²SCAN-D4": 91.8, "LC-ωPBE-D3(BJ)": 105.5, "ωB97M-V in C-PCM": 82.5}, {"member": "GeH₂(OH)–GeH₃", "note": "Associative.", "ωB97M-V": 83.8, "PBE0-D3(BJ)": 82.7, "r²SCAN-D4": 71.3, "LC-ωPBE-D3(BJ)": 94.9, "ωB97M-V in C-PCM": 70.5}], "agreement": {"margin": 4.0, "all methods": {"on_each_member's_sign": {"agree": 4, "disagree": 0}, "on_each_pair's_order": {"agree": 5, "disagree": 1}}, "PBE0-D3(BJ) against ωB97M-V": {"on_each_member's_sign": {"agree": 4, "disagree": 0}, "on_each_pair's_order": {"agree": 5, "disagree": 0, "too_close_to_tell": 1}, "mean_difference": 4.28, "mean_absolute_difference_as_percent_of_the_mean_size": 8.4, "mean_absolute_difference_in_changes_between_members_as_percent_of_their_mean_size": 17.3}, "r²SCAN-D4 against ωB97M-V": {"on_each_member's_sign": {"agree": 4, "disagree": 0}, "on_each_pair's_order": {"agree": 5, "disagree": 0, "too_close_to_tell": 1}, "mean_difference": 1.02, "mean_absolute_difference_as_percent_of_the_mean_size": 12.6, "mean_absolute_difference_in_changes_between_members_as_percent_of_their_mean_size": 33.8}, "LC-ωPBE-D3(BJ) against ωB97M-V": {"on_each_member's_sign": {"agree": 4, "disagree": 0}, "on_each_pair's_order": {"agree": 5, "disagree": 0, "too_close_to_tell": 1}, "mean_difference": 11.2, "mean_absolute_difference_as_percent_of_the_mean_size": 19.4, "mean_absolute_difference_in_changes_between_members_as_percent_of_their_mean_size": 23.7}, "ωB97M-V in C-PCM against ωB97M-V": {"on_each_member's_sign": {"agree": 4, "disagree": 0}, "on_each_pair's_order": {"agree": 5, "disagree": 0, "too_close_to_tell": 1}, "mean_difference": -2.45, "mean_absolute_difference_as_percent_of_the_mean_size": 13.1, "mean_absolute_difference_in_changes_between_members_as_percent_of_their_mean_size": 29.7}}}, {"quantity": "the path's highest free energy above the separate reactants at 25 °C, in kJ/mol", "methods_and_checks": ["Each cluster is a free molecule, whose name gives the bond that breaks after a dash, or as atoms 1 and 2 of its SMILES, and one step's rate isn't a film's etch rate. The functionals' values are def2-TZVPD single points by PySCF 2.15.1, in SMD water unless another continuum is named, on B3LYP-D4's structures, which a learned potential proposed, and with B3LYP-D4's vibrations. Any CCSD(T) is Psi4 1.11's DLPNO, with MP2's correction to the basis limit and ωB97M-V's solvation. The separate reactants are the cluster alone, and the etchant with its waters, each at 1 mol/L but for water, which is pure. Every method's barrier is along the path whose top is the lowest found by ωB97M-V, though it may start from a minimum beside that path, and every method's highest free energy is on that same path, which needn't be the lowest by the other methods. These calculations missed their check against measurements. ωB97M-V's barriers are 13 kJ/mol (17%) off on average for molecules in water, and order 49 of 53 clearly different pairs rightly, but its differences are about as far off as the measured ones are large. Against films' etch rates it's 27 kJ/mol (30%) off for Si, Ge and their compounds, and 44 (54%) too low for metals' oxides. It orders only 24 of 35 clear pairs of films rightly, and wrongly makes nitride faster than silica in dilute HF, and Ge slower than Si in H₂O₂."], "members": [{"member": "SiH₂(OH)–SiH₃", "ωB97M-V": 17.8, "PBE0-D3(BJ)": 26.9, "r²SCAN-D4": 26.7, "LC-ωPBE-D3(BJ)": 39.1, "CCSD(T)": 22.7, "ωB97M-V in C-PCM": 16.2}, {"member": "SiH₂(OH)–GeH₃", "ωB97M-V": 22.2, "PBE0-D3(BJ)": 22.4, "r²SCAN-D4": 18.2, "LC-ωPBE-D3(BJ)": 26.3, "ωB97M-V in C-PCM": 19.8}, {"member": "GeH₂(OH)–SiH₃", "ωB97M-V": 89.2, "PBE0-D3(BJ)": 91.8, "r²SCAN-D4": 91.8, "LC-ωPBE-D3(BJ)": 105.5, "ωB97M-V in C-PCM": 82.5}, {"member": "GeH₂(OH)–GeH₃", "ωB97M-V": 83.8, "PBE0-D3(BJ)": 82.7, "r²SCAN-D4": 71.3, "LC-ωPBE-D3(BJ)": 94.9, "ωB97M-V in C-PCM": 70.5}], "agreement": {"margin": 4.0, "all methods": {"on_each_member's_sign": {"agree": 4, "disagree": 0}, "on_each_pair's_order": {"agree": 5, "disagree": 1}}, "PBE0-D3(BJ) against ωB97M-V": {"on_each_member's_sign": {"agree": 4, "disagree": 0}, "on_each_pair's_order": {"agree": 5, "disagree": 1}, "mean_difference": 2.7, "mean_absolute_difference_as_percent_of_the_mean_size": 6.1, "mean_absolute_difference_in_changes_between_members_as_percent_of_their_mean_size": 12.0}, "r²SCAN-D4 against ωB97M-V": {"on_each_member's_sign": {"agree": 4, "disagree": 0}, "on_each_pair's_order": {"agree": 5, "disagree": 1}, "mean_difference": -1.25, "mean_absolute_difference_as_percent_of_the_mean_size": 13.1, "mean_absolute_difference_in_changes_between_members_as_percent_of_their_mean_size": 25.7}, "LC-ωPBE-D3(BJ) against ωB97M-V": {"on_each_member's_sign": {"agree": 4, "disagree": 0}, "on_each_pair's_order": {"agree": 5, "disagree": 1}, "mean_difference": 13.2, "mean_absolute_difference_as_percent_of_the_mean_size": 24.8, "mean_absolute_difference_in_changes_between_members_as_percent_of_their_mean_size": 20.6}, "ωB97M-V in C-PCM against ωB97M-V": {"on_each_member's_sign": {"agree": 4, "disagree": 0}, "on_each_pair's_order": {"agree": 5, "disagree": 0, "too_close_to_tell": 1}, "mean_difference": -6.0, "mean_absolute_difference_as_percent_of_the_mean_size": 11.3, "mean_absolute_difference_in_changes_between_members_as_percent_of_their_mean_size": 14.3}}}]}